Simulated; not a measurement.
{"formula": "Ti6IrSe2", "space_group": "P-62m", "property": "plasma frequency and Fermi velocity", "method": {"name": "r²SCAN", "program": "The DFT code and BoltzTraP2 26.3.1", "known_error": "In our tests on 28 metals, its plasma frequencies missed the measured ones by 13% in the median and were mostly too high, most of all in the magnets Fe and FeSn, at 1.7 and 2.6 times the measured."}, "notes": ["BoltzTraP2 interpolated the bands from 140 irreducible k-points. The sums over the Fermi surface are at 300 K, without spin–orbit coupling. The plasma frequency is Drude's, unscreened. All electrons are taken to have one mean free path λ, which isn't calculated. Correlations that make electrons heavier are left out."], "values": {"plasma_frequency_eV": 3.15, "rms_fermi_velocity_1e5_m_per_s": 3.37, "resistivity_times_mean_free_path_1e-16_ohm_m2": 17.7, "lowest_plasma_frequency_eV": 2.04, "highest_plasma_frequency_eV": 4.62, "resistivity_times_mean_free_path_along_best_axis_1e-16_ohm_m2": 8.54, "resistivity_times_mean_free_path_along_worst_axis_1e-16_ohm_m2": 38.3}, "structure": {"cell": {"a": 7.003, "c": 3.425}, "sites": [["Ti", "3f", 0.4152, 0, 0], ["Ti", "3g", 0.74, 0, 0.5], ["Ir", "1a", 0, 0, 0], ["Se", "2d", "1/3", "2/3", 0.5]], "relaxed_in": "r²SCAN", "starting_structure": "a guess, made by putting other elements into a known structure and scaling its cell"}, "ground_state": {"method": "r²SCAN", "program": "dft", "energy_above_hull_meV_per_atom": 62, "magnetic_order": "none"}, "notes_on_the_results": {"notes": ["The plasma frequency is 2.04 eV in the ab plane and 4.62 along c, with a root mean square of 3.15. On their own k-mesh, these sums have 0.54 states per eV and atom at the Fermi level.", "The resistivity times λ is 38.3 × 10⁻¹⁶ Ω m² in the ab plane and 8.54 along c, with a harmonic mean of 17.7."]}, "run_times": {"this_property": ["r²SCAN single point with band energies, 2 runs (9 atoms, 432 k-points): 22 s (bands at 64 k-points) and 32 s (bands at 140 k-points) on 4 vCPUs (AMD EPYC).", "r²SCAN single point with band energies (9 atoms, 432 k-points, bands at 320 k-points): 22 s on 16 vCPUs (AMD EPYC).", "BoltzTraP2, band interpolation and Boltzmann transport, 2 runs (9 atoms, 8 bands): 4 s (64 irreducible k-points) and 4 s (140 irreducible k-points) on 4 vCPUs (AMD EPYC).", "Together these used 10 vCPU-minutes."]}}